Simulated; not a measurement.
{"property": "energy of slip along a plane", "host": "InN", "host_structure": "wurtzite", "slip": "slip by 1/3[1 -1 0 0] on (0 0 0 1), in the glide set", "condition": "−3% of normal strain", "series": ["The slip by 1/3[1 -1 0 0] on (0 0 0 1), in the glide set in wurtzite InN, by normal strain"], "definition": "It's the generalised stacking-fault energy: the excess over the perfect crystal, for each unit of area, as the crystal above a plane slips on that below. Its highest value is the unstable fault energy, and isn't a dislocation's Peierls barrier. On the straight path the atoms and the cell relax only along the normal. No atom relaxes along the vector, and the plane keeps its smallest cell, so a lower route may exist. Where the plane has unlike gaps between its layers of atoms, the curve is for one of them, which the structure shows. The strain lies along the normal, with the plane's lattice held. Every functional's energy is at r²SCAN's constant normal stress, and counts the work done against that, which is most of the strain's effect, so their agreement on it says little.", "method": "r²SCAN, with plane waves and PAW, in a leaning periodic cell of 16 atoms with no vacuum, and one slip plane in its 22 Å. The learned potential PET-MAD mapped 77 shifts, up to 0.7 Å to either side of the straight path, in the unstrained neutral crystal. It found no route over 4% lower, and r²SCAN's top fell by under 2% when it was shaken and freed sideways. The plane waves faded out smoothly about a cutoff of 510 eV, with Gaussian smearing of 0.05 eV, and energies are taken to zero width. It was relaxed on 8×8×1 k-points, and its energy is on 13×13×1. The DFT code's search for lower electronic states ran on each final structure, and included magnetic ones. HSE06, PBEsol and LDA repeated the highest points and the end as single points on r²SCAN's structures, at 480, 480 and 480 eV. The structures were scaled by 0.998 for PBEsol and 0.988 for LDA, which brings the pure host to that functional's own volume. HSE06 took the coarser mesh, and its energies add r²SCAN's change from that to the finer one. There is no spin–orbit coupling, and no vibration or temperature. Neighbours are listed out to 2.64 Å, or to 1.22 times the nearest one's distance if that is more.", "known_errors": "The energy of slip hasn't been checked against measurements. Cells half as long again moved six curves' tops by 0.3% on average. A search on a wider grid, with about four times the points, found no lower unbroken path for any of 20 curves drawn at random. The effect of strain or of carriers hasn't been checked against measurements.", "geometry_r2SCAN": {"vector_in_the_printed_cells_ang": [0.0, 2.048, 0.0], "its_length_ang": 2.048, "gap_between_the_atomic_planes_ang": 0.628}, "straight_path": {"highest_energy_mJ_per_m2": {"r2SCAN": 1651, "HSE06": 1661, "PBEsol": 1593, "LDA": 1685}, "agreement": "The methods agree on the sign. They span 92, or 6% of their mean size.", "its_share_of_the_vector": 0.5, "steepest_slope_r2SCAN_GPa": 25.72, "curve_r2SCAN": {"share_of_the_vector": [0.1, 0.2, 0.3, 0.4, 0.5, 0.6, 0.7, 0.8, 0.9, 1.0], "energy_mJ_per_m2": [270, 779, 1240, 1542, 1651, 1564, 1288, 855, 372, 118], "restoring_stress_GPa": [22.31, 25.14, 19.08, 10.12, 0.55, -8.97, -17.79, -23.75, -21.17, 0.0], "expansion_along_the_normal_ang": [0.05, 0.14, 0.23, 0.29, 0.31, 0.3, 0.25, 0.18, 0.1, 0.06], "gap_on_the_mesh_eV": [0.87, 0.7, 0.58, 0.51, 0.48, 0.5, 0.55, 0.62, 0.74, 0.81], "shortest_distance_across_the_plane_ang": ["N–In 2.07", "N–In 2.02", "N–In 2.00", "N–In 1.99", "N–In 1.99", "N–In 1.99", "N–In 2.01", "N–In 2.03", "N–In 2.07", "N–In 2.15"]}, "at_the_highest_point_r2SCAN": {"on_the_coarser_mesh_mJ_per_m2": 1651, "nearest_inequivalent_atoms": [{"element": "N", "height_ang": -3.21, "neighbours_ang": "1 In at 2.134, 3 In at 2.149", "bader_charge_e": -1.55}, {"element": "In", "height_ang": -2.56, "neighbours_ang": "1 N at 2.107, 3 N at 2.149", "bader_charge_e": 1.59}, {"element": "N", "height_ang": -0.45, "neighbours_ang": "2 In at 1.991, 1 In at 2.107", "bader_charge_e": -1.53}, {"element": "In", "height_ang": 0.45, "neighbours_ang": "2 N at 1.991, 1 N at 2.140", "bader_charge_e": 1.49}, {"element": "N", "height_ang": 2.59, "neighbours_ang": "1 In at 2.140, 3 In at 2.150", "bader_charge_e": -1.55}, {"element": "In", "height_ang": 3.25, "neighbours_ang": "1 N at 2.134, 3 N at 2.150", "bader_charge_e": 1.55}], "cell_ang": [[3.548, 0.0, 0.0], [1.774, 3.072, 0.0], [0.0, 1.024, 22.515]], "atoms_ang": ["In 1.774 1.024 0.273", "N 1.774 1.024 2.409", "In 3.548 2.048 3.058", "N 3.548 2.048 5.193", "In 1.774 1.024 5.844", "N 1.774 1.024 7.978", "In 3.548 2.048 8.629", "N 3.548 2.048 10.736", "In 1.774 2.048 11.640", "N 1.774 2.048 13.779", "In 3.548 3.072 14.434", "N 3.548 3.072 16.568", "In 1.774 2.048 17.218", "N 1.774 2.048 19.354", "In 3.548 3.072 20.003", "N 3.548 3.072 22.139"]}}, "energy_at_the_straight_path's_end_mJ_per_m2": {"r2SCAN": 118, "HSE06": 140, "PBEsol": 100, "LDA": 97.5}, "perfect_crystal_r2SCAN": {"space_group": "P6_3mc (186)", "unstrained_cell_to_which_the_indices_refer": {"a_ang": 3.548, "b_ang": 3.548, "c_ang": 5.722, "alpha": 90.0, "beta": 90.0, "gamma": 120.0}, "bulk_modulus_at_fixed_shape_and_sites_GPa": 140, "unstrained_gap_eV": 0.08, "stress_xx_yy_zz_GPa_tension_positive": [-3.1, -3.1, -6.9], "atoms": [{"element": "In", "neighbours_ang": "3 N at 2.142, 1 N at 2.148", "bader_charge_e": 1.57}, {"element": "N", "neighbours_ang": "3 In at 2.142, 1 In at 2.148", "bader_charge_e": -1.57}]}, "run_times": ["r²SCAN relaxation of the perfect crystal, in the DFT code (4 atoms): 14 s on 8 vCPUs (AMD EPYC).", "a search of paths of slip on the learned potential PET-MAD (8 atoms): 15 s on 16 vCPUs (AMD EPYC).", "r²SCAN single points of the perfect crystal, in the DFT code (16 atoms): 56 s on 8 vCPUs (Intel Xeon).", "r²SCAN relaxations and single points along a slip, in the DFT code, 2 runs (16 atoms): 86 to 1,050 s each on 16 vCPUs (Intel Xeon).", "HSE06 single points on r²SCAN's structures, in the DFT code (16 atoms): 233 s on 16 vCPUs (AMD EPYC).", "PBEsol search for the perfect crystal's volume, in the DFT code (4 atoms): 5 s on 8 vCPUs (AMD EPYC).", "PBEsol single points on r²SCAN's structures, in the DFT code (16 atoms): 73 s on 16 vCPUs (AMD EPYC 9755).", "LDA search for the perfect crystal's volume, in the DFT code (4 atoms): 6 s on 8 vCPUs (AMD EPYC).", "LDA single points on r²SCAN's structures, in the DFT code (16 atoms): 36 s on 16 vCPUs (AMD EPYC)."]}